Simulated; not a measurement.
{"formula": "YTa3Se6", "space_group": "P6_322", "property": "effective masses", "method": {"name": "r²SCAN without spin–orbit coupling or phonons, as the bare bands' conductivity masses, averaged over each edge's carriers at 300 K", "program": "The DFT code and BoltzTraP2 26.3.1", "known_error": "In our tests against HSE06 with spin–orbit coupling, r²SCAN's mean masses were 8% off for the electrons of 12 semiconductors and 13% off for the holes of nine, which were mostly too light."}, "notes": ["A carrier's mass is the harmonic mean over directions.", "The distance to the next band is the least at one k-point, among the states within 0.1 eV of the edge.", "Spin–orbit coupling on its heavy atoms can change the masses markedly.", "Coordinates of k are in the reciprocal axes of the conventional cell.", "The remaining notes are on the crystal's structure and ground state.", "With spin–orbit coupling a gap in r²SCAN is usually too narrow, so it needn't be nearer the real one than the gap without."], "caution": "Some of these results are doubtful; see the notes after them.", "values": {"electron_mass_mₑ": 0.7, "electron_masses_by_direction_mₑ": {"in the ab plane": 0.8, "along c": 0.57}, "electron_density_of_states_mass_mₑ": 1.4, "effective_density_of_conduction_states_at_300_K_per_cm3": 4.1e+19, "conduction_bottom_at": "M", "distance_to_the_next_conduction_band_eV": 0.11, "hole_mass_mₑ": 0.54, "hole_masses_by_direction_mₑ": {"in the ab plane": 0.63, "along c": 0.41}, "hole_density_of_states_mass_mₑ": 0.56, "effective_density_of_valence_states_at_300_K_per_cm3": 1e+19, "valence_top_at": "Γ", "distance_to_the_next_valence_band_eV": 0.01}, "structure": {"cell": {"a": 6.035, "c": 14.357}, "sites": [["Y", "2c", "1/3", "2/3", 0.25], ["Ta", "2a", 0, 0, 0], ["Ta", "4f", "1/3", "2/3", 0.0014], ["Se", "12i", 0.0076, 0.334, 0.8843]], "relaxed_in": "r²SCAN", "starting_structure": "a guess, made by putting other elements into another crystal's structure, and relaxing or resizing it with learned potentials"}, "ground_state": {"method": "r²SCAN", "program": "dft", "energy_above_hull_meV_per_atom": 0, "magnetic_order": "none"}, "notes_on_the_results": {"notes": ["With spin–orbit coupling the valence top is at a point near k = (0, 0, 0.33), so the holes' masses may differ from these.", "The remaining notes are on the crystal's structure and ground state.", "The ground state's band edges weren't searched for again with spin–orbit coupling, so its gap with that may be too wide.", "At its size, the gap in r²SCAN is typically 20 to 40% too narrow, by our tests, and can be under half the real one."]}, "run_times": {"this_property": ["r²SCAN single point with band energies, 6 runs (20 atoms, 75 k-points): from 19 s (bands at 16 k-points) to 3.5 min (bands at 320 k-points) on 16 vCPUs, summing to 7.5 min.", "BoltzTraP2, band interpolation and Boltzmann transport (20 atoms, 10 bands, 328 irreducible k-points): 10 s on 4 vCPUs (AMD EPYC).", "Together these used 2.0 vCPU-hours."]}}